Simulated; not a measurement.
{"material": "Cmcm TiSi₂(021) on F-43m ZnS(110)", "family": "metals on semiconductors and insulators", "design": {"substrate": "ZnS", "film": "TiSi2 Cmcm", "fit": 1}, "method": "One abrupt interface between two stoichiometric slabs in vacuum, at 0 K, with the film strained to the substrate. Indices are on the axes of each space group's standard setting. Each crystal was relaxed beforehand in r²SCAN+rVV10 in VASP. The learned potential PET-MAD ranked its faces and endings, and with D3 chose the arrangement, and but for magnetic metals and some other magnets set the film's thinning and inner displacements and each slab's far face, which DFT holds as they are. r²SCAN+rVV10 in our DFT code (PAW, 480 eV, dipole correction) relaxed up to 6 Å on each side of the interface, and the same atoms of each slab alone, for up to three pairs of endings. The values are those of the pair with the highest work of separation less the cost of its two cuts, which is the potential's less what the bare slabs gain in DFT. Band edges are those of the unstrained bulk crystals in HSE06, plus any spin–orbit shift from r²SCAN in VASP, lined up by the atoms' potentials in each slab's middle, and followed to the interface along any field there.", "check_against_measurements": {"summary": "The barriers were compared with published measurements on 249 pairs, whatever face was measured and with a pair's two barriers related by its measured gap, and were 0.45 eV off for electrons and 0.53 for holes (root mean square), with the largest misses on wide gaps. Their differences between two substrates under one metal beat predicting none, though for electrons only narrowly without the gaps of over 5 eV, but those between two metals on one substrate didn't: they were 0.44 eV off against 0.38, though 70% of those measured at 0.2 eV or more had the right sign. The works were compared with those of 62 pairs, mostly from liquid drops on ceramics or glass and then raised by 28% (the median by which the solid metals' calculated surface energies exceed their liquids' measured surface tensions), and were 0.76 J/m² too high on average, most of all on nitrides, SiC and diamond, and their differences were worse than predicting none (1.04 against 0.54 J/m²). The dipole is unchecked. Where two metals' barriers were calculated to differ by 0.65 eV or more, the measured difference was typically a third of that, so a ranking of metals is the calculation's, and may not hold in real contacts. The 25 electron barriers that were calculated at 0.6 eV or less, with 1.5 eV or more for holes, were 0.5 eV too low on average. About a fifth of the library was added after this comparison: most of its magnets, ordered alloys and semimetals, every crystal of over 24 atoms, and those with Pr, Nd or a noble gas. Eleven electron barriers with those metals, seven of them Cr's, were then 0.77 eV off, or 0.43 without Cr on BN, which was 2.2 eV too low. Three more were stopped unfinished.", "properties": {"electron barrier": {"bar": "missed, with an error in a change of substrate of 0.63 eV, against a bar of 0.40 and 1.31 for predicting no change", "least_change_taken_as_resolved": "0.65 eV"}, "hole barrier": {"bar": "missed, with an error in a change of substrate of 0.80 eV, against a bar of 0.40 and 1.71 for predicting no change", "least_change_taken_as_resolved": "0.8 eV"}}, "failed": {"a barrier's change between two metals on one substrate": "an error of 0.44 eV, against a bar of 0.40 and 0.38 for predicting no change", "work of separation": "an error in a change of 1.04 J/m², against a bar of 0.45 and 0.54 for predicting no change"}}, "known_limit": "Against measurements of liquid metals on crystals with a gap, this method's works of separation did worse than predicting no change. They are those of ideal, clean faces, and can be many times the measured ones, above all on diamond, SiC and nitrides. Our DFT code often warns that a k-mesh, which is shifted off Γ, lacks the crystal's symmetry. For 107 bulk crystals with that warning, the HSE06 gaps were within 0.1 eV of VASP's. Its effect on the slabs is untested.", "warnings": ["Nothing tests how far the two crystals would react in time, or whether this interface could be grown. Other faces, endings or oxygen contents can give very different values."], "substrate": {"formula": "ZnS", "space_group": "F-43m", "lattice_lengths_A": [5.37, 5.37, 5.37], "face": "(110)", "cells_in_the_ending": 1, "outer_planes_before_relaxing": "ZnS, ZnS at 1.9 Å", "on_the_relaxed_bare_face": "each element's outermost atom lies at a depth of 0.0 Å for S and 0.6 Å for Zn", "hse06_gap_eV": 3.4, "r2scan_rvv10_gap_without_spin_orbit_coupling_eV": 2.7, "spin_orbit_coupling_included": true, "bare_ionisation_energy_eV": 6.79, "bare_electron_affinity_eV": 3.39}, "film": {"formula": "TiSi2", "space_group": "Cmcm", "lattice_lengths_A": [3.522, 13.501, 3.563], "face": "(021)", "cells_in_the_ending": 1, "outer_planes_before_relaxing": "Si, Si at 0.4 Å, Ti₂ at 1.2 Å, Si at 1.9 Å", "on_the_relaxed_bare_face": "each element's outermost atom lies at a depth of 0.0 Å for Si and 1.0 Å for Ti", "note": "The lattice lengths are the unstrained crystal's, and the bare levels the strained film's.", "bare_work_function_eV": 4.9}, "fit": "3 cells of TiSi₂(021) on 4 of ZnS(110), with [3-12] along [1-1-1], in 81.6 Å² and 152 atoms; the film is strained by +1.6% and −0.5% in the plane and −0.3% along its normal", "values": {"electron_barrier_eV": 1.14, "hole_barrier_eV": 2.27, "work_of_separation_J_per_m2": 0.83, "shortest_distance_across_A": 2.17, "interface_dipole_eV": 0.38}, "standard_errors": {}, "definitions": {"electron_barrier_eV": "The substrate's conduction edge less the Fermi level.", "hole_barrier_eV": "The Fermi level less the substrate's valence edge.", "work_of_separation_J_per_m2": "The energy to part the interface into two relaxed slabs, with the film still strained.", "shortest_distance_across_A": "The shortest distance between an atom of the substrate and one of the film.", "interface_dipole_eV": "How far joining raises the film's levels against the substrate's, from where a common vacuum level puts them."}, "search": ["the learned potential PET-MAD, with D3's dispersion, relaxed 32 placings, and has a work of separation of 1.02 J/m² for this one", "ZnS ends, before relaxing and in one cell of its face, in ZnS, ZnS at 1.9 Å", "TiSi₂ ends, before relaxing and in one cell of its face, in Si, Si at 0.4 Å, Ti₂ at 1.2 Å, Si at 1.9 Å"], "other_endings": [], "bonding": "shortest distance across 2.17 Å (Si–S, the film's atom first); contacts within 1.17 times their covalent radii and 0.7 Å of both atoms' shortest: Si–S 4.9 per nm² at 2.17–2.22 Å, Si–Zn 7.4 per nm² at 2.38–2.62 Å, Ti–Zn 4.9 per nm² at 2.65–2.92 Å, Ti–S 1.2 per nm² at 2.72 Å", "structure": {"cell_A": [[7.595, 5.37, 0.0], [-7.595, 5.37, 0.0], [0.0, 0.0, 44.8]], "symbols": "Zn S Zn S Zn S Zn S Zn S Zn S Zn S Zn S Zn S Zn S Zn S Zn S Zn S Zn S Zn S Zn S Zn S Zn S Zn S Zn S Zn S Zn S Zn S Zn S Zn S Zn S Zn S Zn S Zn S Zn S Zn S Zn S Zn S Zn S Zn S Zn S Zn S Zn S Zn S Zn S Si Si Ti Ti Si Si Si Si Ti Ti Si Si Si Si Ti Ti Si Si Si Si Ti Ti Si Si Si Si Ti Ti Si Si Si Si Ti Ti Si Si Si Si Ti Ti Si Si Si Si Ti Ti Si Si Si Si Ti Ti Si Si Si Si Ti Ti Si Si Si Si Ti Ti Si Si Si Si Ti Ti Si Si", "substrate_atoms": 80, "positions_from_the_learned_potential_A": [[-1.9, 8.44, 7.77], [-0.0, 9.49, 7.21], [-3.8, 5.37, 9.15], [-1.9, 6.71, 9.25], [-1.9, 8.07, 11.16], [3.8, 4.05, 11.11], [-0.0, 10.74, 13.03], [-1.9, 6.71, 13.03], [-1.9, 8.06, 14.93], [-0.0, 9.4, 14.93], [-3.8, 5.37, 16.82], [-1.9, 6.71, 16.82], [-1.9, 8.06, 18.72], [3.8, 4.03, 18.72], [-3.81, 5.34, 20.66], [-1.91, 6.71, 20.56], [-1.82, 8.27, 22.26], [3.77, 4.02, 22.44], [-3.46, 4.97, 24.68], [-2.02, 6.81, 23.97], [1.9, 3.07, 7.77], [3.8, 4.12, 7.21], [0.0, 10.74, 9.15], [-5.7, 6.71, 9.25], [1.9, 2.7, 11.16], [0.0, 4.05, 11.11], [3.8, 5.37, 13.03], [1.9, 1.34, 13.03], [1.9, 2.69, 14.93], [3.8, 4.03, 14.93], [0.0, 0.0, 16.82], [1.9, 1.34, 16.82], [1.9, 2.69, 18.72], [0.0, 4.03, 18.72], [-7.55, 5.36, 20.63], [-5.68, 6.71, 20.66], [1.87, 2.74, 22.5], [-0.09, 3.96, 22.36], [-6.84, 4.96, 24.73], [1.46, 1.89, 24.68], [1.9, 8.44, 7.77], [-3.8, 4.12, 7.21], [0.0, 5.37, 9.15], [1.9, 6.71, 9.25], [1.9, 8.07, 11.16], [0.0, 9.42, 11.11], [-3.8, 5.37, 13.03], [1.9, 6.71, 13.03], [1.9, 8.06, 14.93], [-3.8, 4.03, 14.93], [0.0, 5.37, 16.82], [1.9, 6.71, 16.82], [1.9, 8.06, 18.72], [0.0, 9.4, 18.72], [-0.02, 5.4, 20.56], [1.87, 6.74, 20.68], [1.9, 7.95, 22.67], [0.12, 9.47, 22.61], [-0.29, 5.19, 24.26], [1.69, 6.32, 24.52], [-1.9, 3.07, 7.77], [-0.0, 4.12, 7.21], [3.8, 5.37, 9.15], [-1.9, 1.34, 9.25], [-1.9, 2.7, 11.16], [-3.8, 4.05, 11.11], [-0.0, 5.37, 13.03], [5.7, 6.71, 13.03], [-1.9, 2.69, 14.93], [-0.0, 4.03, 14.93], [3.8, 5.37, 16.82], [5.7, 6.71, 16.82], [-1.9, 2.69, 18.72], [-3.8, 4.03, 18.72], [3.76, 5.41, 20.58], [5.7, 6.66, 20.62], [-1.95, 2.61, 22.5], [-3.83, 3.98, 22.6], [3.89, 4.54, 24.66], [5.06, 6.84, 24.48], [1.16, 2.26, 37.59], [-2.96, 7.63, 37.21], [-0.42, 4.05, 36.55], [2.78, 4.05, 36.31], [5.36, 4.05, 35.72], [0.95, 2.26, 35.29], [3.19, 2.26, 34.5], [-1.37, 4.05, 34.1], [1.19, 4.05, 33.43], [4.47, 4.05, 33.16], [-0.58, 2.26, 32.55], [2.53, 2.26, 32.18], [-2.84, 7.63, 31.35], [0.25, 4.04, 30.99], [2.81, 4.05, 30.34], [-1.52, 9.44, 30.08], [1.05, 2.26, 29.44], [-3.48, 7.63, 29.06], [-1.18, 4.07, 28.27], [1.86, 4.02, 27.81], [4.47, 4.02, 27.22], [0.14, 2.26, 27.0], [2.81, 2.19, 26.4], [-1.59, 7.59, 25.98], [1.16, 9.42, 37.59], [-2.96, 4.05, 37.21], [-0.42, 0.47, 36.55], [-4.82, 5.84, 36.31], [-2.23, 5.84, 35.72], [0.95, 9.42, 35.29], [-4.41, 4.05, 34.5], [6.23, 5.84, 34.1], [-6.41, 5.84, 33.43], [-3.13, 5.84, 33.16], [-0.58, 9.42, 32.55], [-5.07, 4.05, 32.18], [-2.84, 4.05, 31.35], [0.25, 0.48, 30.99], [-4.78, 5.83, 30.36], [-1.52, 5.83, 30.11], [1.04, 9.42, 29.48], [-3.44, 4.01, 29.05], [6.35, 5.87, 28.16], [-5.72, 5.82, 27.89], [-3.12, 5.8, 27.34], [0.05, 9.33, 27.09], [-5.04, 4.09, 26.33], [-1.5, 4.09, 26.0], [1.16, 5.84, 37.59], [4.64, 5.84, 37.21], [-0.42, 7.63, 36.55], [2.78, 7.63, 36.31], [-2.23, 2.26, 35.72], [0.95, 5.84, 35.29], [3.19, 5.84, 34.5], [-1.37, 7.63, 34.1], [1.19, 7.63, 33.43], [-3.13, 2.26, 33.16], [-0.58, 5.84, 32.55], [2.53, 5.84, 32.18], [4.75, 5.84, 31.35], [0.25, 7.63, 31.0], [2.81, 7.63, 30.35], [-1.51, 2.25, 30.06], [1.05, 5.84, 29.45], [4.16, 5.85, 29.03], [-1.24, 7.6, 28.35], [1.89, 7.67, 27.88], [-3.09, 2.27, 27.15], [0.11, 5.92, 27.05], [2.7, 5.9, 26.47], [6.11, 5.54, 25.83]], "relaxed_positions_A": [[-1.9, 8.44, 7.77], [-0.0, 9.49, 7.21], [-3.8, 5.37, 9.15], [-1.9, 6.71, 9.25], [-1.9, 8.07, 11.16], [3.8, 4.05, 11.11], [0.0, 10.74, 13.03], [-1.9, 6.71, 13.03], [-1.9, 8.06, 14.93], [0.0, 9.4, 14.93], [-3.8, 5.37, 16.82], [-1.9, 6.71, 16.82], [-1.9, 8.06, 18.72], [3.8, 4.03, 18.72], [-3.81, 5.34, 20.66], [-1.91, 6.7, 20.55], [-1.83, 8.24, 22.28], [3.77, 4.0, 22.44], [-3.49, 4.96, 24.65], [-2.01, 6.75, 23.99], [1.9, 3.07, 7.77], [3.8, 4.12, 7.21], [0.0, 10.74, 9.15], [-5.7, 6.71, 9.25], [1.9, 2.7, 11.16], [0.0, 4.05, 11.11], [3.8, 5.37, 13.03], [1.9, 1.34, 13.03], [1.9, 2.69, 14.93], [3.8, 4.03, 14.93], [0.0, 0.0, 16.82], [1.9, 1.34, 16.82], [1.9, 2.69, 18.72], [0.0, 4.03, 18.72], [-7.55, 5.34, 20.65], [-5.68, 6.7, 20.64], [1.87, 2.73, 22.49], [-0.1, 3.94, 22.35], [-6.86, 5.04, 24.78], [1.5, 1.94, 24.68], [1.9, 8.44, 7.77], [-3.8, 4.12, 7.21], [0.0, 5.37, 9.15], [1.9, 6.71, 9.25], [1.9, 8.07, 11.16], [0.0, 9.42, 11.11], [-3.8, 5.37, 13.03], [1.9, 6.71, 13.03], [1.9, 8.06, 14.93], [-3.8, 4.03, 14.93], [0.0, 5.37, 16.82], [1.9, 6.71, 16.82], [1.9, 8.06, 18.72], [0.0, 9.4, 18.72], [-0.01, 5.4, 20.57], [1.87, 6.75, 20.68], [1.87, 7.94, 22.71], [0.09, 9.48, 22.64], [-0.28, 5.11, 24.29], [1.67, 6.27, 24.55], [-1.9, 3.07, 7.77], [-0.0, 4.12, 7.21], [3.8, 5.37, 9.15], [-1.9, 1.34, 9.25], [-1.9, 2.7, 11.16], [-3.8, 4.05, 11.11], [0.0, 5.37, 13.03], [5.7, 6.71, 13.03], [-1.9, 2.69, 14.93], [0.0, 4.03, 14.93], [3.8, 5.37, 16.82], [5.7, 6.71, 16.82], [-1.9, 2.69, 18.72], [-3.8, 4.03, 18.72], [3.76, 5.41, 20.6], [5.7, 6.65, 20.59], [-1.96, 2.6, 22.48], [-3.85, 3.98, 22.57], [4.02, 4.5, 24.67], [5.01, 6.8, 24.39], [1.13, 2.27, 37.66], [-2.99, 7.64, 37.28], [-0.46, 4.06, 36.62], [2.74, 4.06, 36.38], [5.33, 4.06, 35.79], [0.91, 2.27, 35.36], [3.15, 2.27, 34.57], [-1.4, 4.06, 34.17], [1.15, 4.06, 33.51], [4.43, 4.05, 33.24], [-0.61, 2.27, 32.62], [2.49, 2.27, 32.25], [-2.88, 7.63, 31.42], [0.24, 4.05, 31.03], [2.81, 4.07, 30.38], [-1.55, 9.44, 30.13], [1.05, 2.27, 29.47], [-3.48, 7.64, 29.1], [-1.19, 4.06, 28.3], [1.9, 4.04, 27.79], [4.5, 4.07, 27.24], [0.17, 2.24, 27.05], [2.85, 2.22, 26.39], [-1.55, 7.66, 25.96], [1.13, 9.43, 37.66], [-2.99, 4.06, 37.28], [-0.46, 0.48, 36.62], [-4.85, 5.85, 36.38], [-2.27, 5.85, 35.79], [0.91, 9.43, 35.36], [-4.44, 4.06, 34.57], [6.19, 5.85, 34.17], [-6.44, 5.85, 33.51], [-3.16, 5.84, 33.24], [-0.61, 9.43, 32.62], [-5.1, 4.06, 32.25], [-2.88, 4.05, 31.42], [0.22, 0.49, 31.03], [-4.78, 5.84, 30.41], [-1.54, 5.84, 30.13], [1.03, 9.43, 29.51], [-3.45, 4.03, 29.09], [6.37, 5.87, 28.27], [-5.68, 5.83, 27.88], [-3.09, 5.8, 27.33], [0.05, 9.38, 27.12], [-5.02, 4.09, 26.33], [-1.54, 4.04, 26.01], [1.13, 5.85, 37.66], [4.6, 5.85, 37.28], [-0.46, 7.64, 36.62], [2.74, 7.64, 36.38], [-2.27, 2.27, 35.79], [0.91, 5.85, 35.36], [3.15, 5.85, 34.57], [-1.4, 7.64, 34.17], [1.15, 7.64, 33.51], [-3.16, 2.26, 33.24], [-0.61, 5.85, 32.62], [2.49, 5.85, 32.25], [4.72, 5.84, 31.42], [0.22, 7.63, 31.03], [2.81, 7.64, 30.4], [-1.53, 2.26, 30.11], [1.04, 5.84, 29.47], [4.16, 5.87, 29.09], [-1.28, 7.62, 28.32], [1.89, 7.68, 27.86], [-3.06, 2.26, 27.2], [0.13, 5.93, 27.07], [2.73, 5.91, 26.47], [6.12, 5.74, 25.92]], "largest_force_eV_per_A": 0.071}, "run_times": ["structure search with the learned potential PET-MAD and D3 (152 atoms): 221 s on 16 vCPUs (Intel Xeon).", "r²SCAN+rVV10 potentials and edges of a bulk crystal in our DFT code (2 atoms): 4 s on 16 vCPUs (AMD EPYC).", "HSE06 band edges of a bulk crystal in our DFT code (2 atoms): 9 s on 16 vCPUs (Intel Xeon).", "r²SCAN+rVV10 relaxation of a slab in our DFT code, 3 runs (72 to 152 atoms): 40 to 366 s each on 16 vCPUs (AMD EPYC, Intel Xeon).", "r²SCAN+rVV10 single point of a slab in our DFT code, 3 runs (72 to 152 atoms): 20 to 277 s each on 16 vCPUs (AMD EPYC)."]}